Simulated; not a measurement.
{"material": "P4/nmm BaHfN₂(001) on P3₁21 Se(10-10)", "family": "junctions of semiconductors and insulators", "design": {"substrate": "Se", "film": "BaHfN2", "fit": 1}, "method": "One abrupt interface between two stoichiometric slabs in vacuum, at 0 K, with the film strained to the substrate. Indices are on the axes of each space group's standard setting. Each crystal was relaxed beforehand in r²SCAN+rVV10 in VASP. The learned potential PET-MAD ranked its faces and endings, and with D3 chose the arrangement, and but for magnetic metals and some other magnets set the film's thinning and inner displacements and each slab's far face, which DFT holds as they are. r²SCAN+rVV10 in our DFT code (PAW, 480 eV, dipole correction) relaxed up to 6 Å on each side of the interface, and the same atoms of each slab alone, for up to three pairs of endings. The values are those of the pair with the highest work of separation less the cost of its two cuts, which is the potential's less what the bare slabs gain in DFT. Band edges are those of the unstrained bulk crystals in HSE06, plus any spin–orbit shift from r²SCAN in VASP, lined up by the atoms' potentials in each slab's middle, and followed to the interface along any field there.", "check_against_measurements": {"summary": "The valence offsets were compared with published measurements on 103 pairs, whatever face was measured, and the conduction offsets on 40, many of them derived from measured gaps. They were 0.91 and 0.93 eV off (root mean square). Half of the valence offsets were within 0.38 eV, but 19 missed by over 1 eV, and the worst by 3.9 eV. Sorted afterwards, those with a face that is said to be made neutral by a partly filled plane, or with a warning of a field, did no better than predicting no change, and those with a gap of over 6 eV were about 1.2 eV off. The work and the dipole are unchecked. About a fifth of the library was added after this comparison: most of its magnets, ordered alloys and semimetals, every crystal of over 24 atoms, and those with Pr, Nd or a noble gas.", "properties": {"valence offset": {"bar": "missed, with a mean error in a change of 0.92 eV, against a bar of 0.35 and 1.76 for predicting no change", "least_change_taken_as_resolved": "0.95 eV"}, "conduction offset": {"bar": "missed, with a mean error in a change of 0.70 eV, against a bar of 0.35 and 1.42 for predicting no change", "least_change_taken_as_resolved": "0.95 eV"}}}, "warnings": ["Nothing tests how far the two crystals would react in time, or whether this interface could be grown. Other faces, endings or oxygen contents can give very different values."], "caution": "Some of these results are doubtful; see the notes after them.", "substrate": {"formula": "Se", "space_group": "P3_121", "lattice_lengths_A": [4.312, 4.312, 5.031], "face": "(10-10)", "cells_in_the_ending": 1, "outer_planes_before_relaxing": "Se, Se at 0.9 Å, Se at 1.7 Å", "hse06_gap_eV": 1.57, "r2scan_rvv10_gap_without_spin_orbit_coupling_eV": 1.09, "spin_orbit_coupling_included": true, "bare_ionisation_energy_eV": 5.42, "bare_electron_affinity_eV": 3.85}, "film": {"formula": "BaHfN2", "space_group": "P4/nmm", "lattice_lengths_A": [4.123, 4.123, 8.356], "face": "(001)", "cells_in_the_ending": 1, "outer_planes_before_relaxing": "BaN, Hf at 2.2 Å, N₂ at 2.9 Å", "on_the_relaxed_bare_face": "each element's outermost atom lies at a depth of 0.0 Å for Ba, 0.3 Å for N and 2.2 Å for Hf", "note": "The lattice lengths are the unstrained crystal's, and the bare levels the strained film's.", "hse06_gap_eV": 2.14, "r2scan_rvv10_gap_without_spin_orbit_coupling_eV": 1.6, "spin_orbit_coupling_included": true, "bare_ionisation_energy_eV": 2.68, "bare_electron_affinity_eV": 0.54}, "fit": "5 cells of BaHfN₂(001) on 4 of Se(10-10), with [100] along [1-210], in 86.8 Å² and 192 atoms; the film is strained by +4.6% and −2.4% in the plane and −0.8% along its normal", "values": {"valence_offset_eV": 0.12, "conduction_offset_eV": 0.68, "work_of_separation_J_per_m2": 0.96, "shortest_distance_across_A": 1.85, "interface_dipole_eV": -2.62, "alignment": "between types I and II, as the two valence edges are nearly level"}, "standard_errors": {}, "definitions": {"valence_offset_eV": "The film's valence edge less the substrate's.", "conduction_offset_eV": "The film's conduction edge less the substrate's.", "work_of_separation_J_per_m2": "The energy to part the interface into two relaxed slabs, with the film still strained.", "shortest_distance_across_A": "The shortest distance between an atom of the substrate and one of the film.", "interface_dipole_eV": "How far joining raises the film's levels against the substrate's, from where a common vacuum level puts them."}, "search": ["the learned potential PET-MAD, with D3's dispersion, relaxed 32 placings, and has a work of separation of 0.97 J/m² for this one", "Se ends, before relaxing and in one cell of its face, in Se, Se at 0.9 Å, Se at 1.7 Å", "BaHfN₂ ends, before relaxing and in one cell of its face, in BaN, Hf at 2.2 Å, N₂ at 2.9 Å"], "other_endings": [], "bonding": "shortest distance across 1.85 Å (N–Se, the film's atom first); contacts within 1.17 times their covalent radii and 0.7 Å of both atoms' shortest: N–Se 2.3 per nm² at 1.85 Å, Ba–Se 9.2 per nm² at 3.32–3.83 Å", "structure": {"cell_A": [[4.312, 0.0, 0.0], [0.0, 20.125, 0.0], [0.0, 0.0, 60.48]], "symbols": "Se Se Se Se Se Se Se Se Se Se Se Se Se Se Se Se Se Se Se Se Se Se Se Se Se Se Se Se Se Se Se Se Se Se Se Se Se Se Se Se Se Se Se Se Se Se Se Se Se Se Se Se Se Se Se Se Se Se Se Se Se Se Se Se Se Se Se Se Se Se Se Se Ba N Hf N N Hf N Ba Ba N Hf N N Hf N Ba Ba N Hf N N Hf N Ba Ba N Hf N N Hf N Ba Ba N Hf N N Hf N Ba Ba N Hf N N Hf N Ba Ba N Hf N N Hf N Ba Ba N Hf N N Hf N Ba Ba N Hf N N Hf N Ba Ba N Hf N N Hf N Ba Ba N Hf N N Hf N Ba Ba N Hf N N Hf N Ba Ba N Hf N N Hf N Ba Ba N Hf N N Hf N Ba Ba N Hf N N Hf N Ba", "substrate_atoms": 72, "positions_from_the_learned_potential_A": [[2.6, 20.02, 7.38], [1.18, 1.6, 8.16], [2.62, 3.26, 9.08], [0.46, 20.11, 11.26], [3.33, 1.68, 12.11], [0.49, 3.35, 12.96], [2.65, 0.0, 14.99], [1.17, 1.68, 15.84], [2.65, 3.35, 16.69], [0.49, 0.0, 18.72], [3.33, 1.68, 19.57], [0.49, 3.35, 20.43], [2.65, 0.0, 22.46], [1.27, 1.7, 23.42], [2.76, 3.38, 24.17], [0.75, 0.07, 26.7], [3.75, 1.84, 27.46], [0.64, 3.22, 29.11], [2.6, 4.93, 7.38], [1.18, 6.63, 8.16], [2.62, 8.29, 9.08], [0.46, 5.02, 11.26], [3.33, 6.71, 12.11], [0.49, 8.39, 12.96], [2.65, 5.03, 14.99], [1.17, 6.71, 15.84], [2.65, 8.39, 16.69], [0.49, 5.03, 18.72], [3.33, 6.71, 19.57], [0.49, 8.39, 20.43], [2.65, 5.03, 22.46], [1.17, 6.69, 23.26], [2.63, 8.36, 24.13], [1.1, 5.01, 26.54], [3.8, 6.59, 27.07], [0.8, 8.49, 27.9], [2.6, 9.96, 7.38], [1.18, 11.66, 8.16], [2.62, 13.32, 9.08], [0.46, 10.05, 11.26], [3.33, 11.74, 12.11], [0.49, 13.42, 12.96], [2.65, 10.06, 14.99], [1.17, 11.74, 15.84], [2.65, 13.42, 16.69], [0.49, 10.06, 18.72], [3.33, 11.74, 19.57], [0.49, 13.42, 20.43], [2.65, 10.06, 22.46], [1.14, 11.73, 23.27], [2.58, 13.41, 24.13], [0.6, 10.05, 26.12], [3.34, 11.6, 27.04], [0.35, 13.4, 27.85], [2.6, 14.99, 7.38], [1.18, 16.69, 8.16], [2.62, 18.35, 9.08], [0.46, 15.08, 11.26], [3.33, 16.77, 12.11], [0.49, 18.45, 12.96], [2.65, 15.09, 14.99], [1.17, 16.77, 15.84], [2.65, 18.45, 16.69], [0.49, 15.09, 18.72], [3.33, 16.77, 19.57], [0.49, 18.45, 20.43], [2.65, 15.09, 22.46], [1.2, 16.79, 23.35], [2.66, 18.48, 24.16], [0.38, 15.08, 26.15], [3.17, 16.7, 26.98], [0.14, 18.35, 28.15], [0.49, 11.03, 53.1], [2.63, 13.04, 52.79], [2.64, 13.04, 50.83], [0.48, 13.04, 50.28], [2.64, 11.03, 49.98], [0.49, 11.03, 49.43], [0.48, 11.03, 47.46], [2.64, 13.04, 47.25], [0.49, 11.03, 44.73], [2.64, 13.04, 44.52], [2.64, 13.04, 42.55], [0.49, 13.04, 41.98], [2.64, 11.03, 41.72], [0.49, 11.03, 41.15], [0.48, 11.03, 39.17], [2.64, 13.04, 38.97], [0.49, 11.03, 36.44], [2.64, 13.04, 36.24], [2.65, 13.04, 34.27], [0.5, 13.04, 33.76], [2.66, 11.02, 33.47], [0.52, 11.05, 32.9], [0.55, 11.11, 30.96], [2.54, 13.11, 30.47], [0.49, 7.0, 53.1], [2.63, 9.01, 52.79], [2.64, 9.02, 50.83], [0.48, 9.02, 50.28], [2.64, 7.0, 49.98], [0.49, 7.0, 49.43], [0.48, 7.01, 47.46], [2.64, 9.02, 47.25], [0.49, 7.01, 44.73], [2.64, 9.02, 44.52], [2.64, 9.02, 42.55], [0.49, 9.02, 41.98], [2.64, 7.01, 41.72], [0.49, 7.01, 41.15], [0.48, 7.01, 39.17], [2.64, 9.02, 38.97], [0.49, 7.01, 36.44], [2.64, 9.02, 36.24], [2.65, 9.0, 34.25], [0.49, 9.0, 33.71], [2.65, 6.97, 33.45], [0.49, 7.0, 32.83], [0.46, 7.02, 30.89], [2.97, 9.34, 30.34], [0.49, 2.98, 53.1], [2.63, 4.99, 52.79], [2.64, 4.99, 50.83], [0.48, 4.99, 50.28], [2.64, 2.98, 49.98], [0.49, 2.98, 49.43], [0.48, 2.98, 47.46], [2.64, 4.99, 47.25], [0.49, 2.98, 44.73], [2.64, 4.99, 44.52], [2.64, 4.99, 42.55], [0.49, 4.99, 41.98], [2.64, 2.98, 41.72], [0.49, 2.98, 41.15], [0.48, 2.98, 39.17], [2.64, 4.99, 38.97], [0.49, 2.98, 36.44], [2.64, 4.99, 36.24], [2.64, 4.97, 34.24], [0.48, 4.94, 33.68], [2.63, 2.97, 33.39], [0.46, 2.94, 32.8], [0.37, 2.64, 30.83], [2.69, 5.6, 30.04], [0.49, 19.08, 53.1], [2.63, 0.96, 52.79], [2.64, 0.97, 50.83], [0.48, 0.97, 50.28], [2.64, 19.08, 49.98], [0.49, 19.08, 49.43], [0.48, 19.08, 47.46], [2.64, 0.97, 47.25], [0.49, 19.08, 44.73], [2.64, 0.97, 44.52], [2.64, 0.97, 42.55], [0.49, 0.97, 41.98], [2.64, 19.08, 41.72], [0.49, 19.08, 41.15], [0.48, 19.08, 39.17], [2.64, 0.97, 38.97], [0.49, 19.08, 36.44], [2.64, 0.97, 36.24], [2.63, 0.99, 34.26], [0.48, 1.02, 33.77], [2.64, 19.11, 33.5], [0.48, 19.09, 32.92], [0.56, 19.09, 31.0], [2.61, 0.62, 30.33], [0.49, 15.05, 53.1], [2.63, 17.06, 52.79], [2.64, 17.07, 50.83], [0.48, 17.07, 50.28], [2.64, 15.05, 49.98], [0.49, 15.05, 49.43], [0.48, 15.06, 47.46], [2.64, 17.07, 47.25], [0.49, 15.06, 44.73], [2.64, 17.07, 44.52], [2.64, 17.07, 42.55], [0.49, 17.07, 41.98], [2.64, 15.06, 41.72], [0.49, 15.06, 41.15], [0.48, 15.06, 39.17], [2.64, 17.07, 38.97], [0.49, 15.06, 36.44], [2.64, 17.07, 36.24], [2.64, 17.08, 34.27], [0.49, 17.08, 33.76], [2.64, 15.06, 33.47], [0.47, 15.06, 32.91], [0.52, 15.08, 30.98], [2.39, 16.93, 30.44]], "relaxed_positions_A": [[2.6, 20.02, 7.38], [1.18, 1.6, 8.16], [2.62, 3.26, 9.08], [0.46, 20.11, 11.26], [3.33, 1.68, 12.11], [0.49, 3.35, 12.96], [2.65, 0.0, 14.99], [1.17, 1.68, 15.84], [2.65, 3.35, 16.69], [0.49, 0.0, 18.72], [3.33, 1.68, 19.57], [0.49, 3.35, 20.43], [2.65, 0.0, 22.46], [1.19, 1.69, 23.29], [2.67, 3.35, 24.16], [0.43, 0.21, 26.41], [2.77, 1.37, 26.81], [0.45, 3.12, 28.98], [2.6, 4.93, 7.38], [1.18, 6.63, 8.16], [2.62, 8.29, 9.08], [0.46, 5.02, 11.26], [3.33, 6.71, 12.11], [0.49, 8.39, 12.96], [2.65, 5.03, 14.99], [1.17, 6.71, 15.84], [2.65, 8.39, 16.69], [0.49, 5.03, 18.72], [3.33, 6.71, 19.57], [0.49, 8.39, 20.43], [2.65, 5.03, 22.46], [1.15, 6.68, 23.27], [2.61, 8.35, 24.14], [0.77, 4.95, 26.51], [3.49, 6.53, 27.06], [0.55, 8.41, 27.9], [2.6, 9.96, 7.38], [1.18, 11.66, 8.16], [2.62, 13.32, 9.08], [0.46, 10.05, 11.26], [3.33, 11.74, 12.11], [0.49, 13.42, 12.96], [2.65, 10.06, 14.99], [1.17, 11.74, 15.84], [2.65, 13.42, 16.69], [0.49, 10.06, 18.72], [3.33, 11.74, 19.57], [0.49, 13.42, 20.43], [2.65, 10.06, 22.46], [1.18, 11.74, 23.31], [2.63, 13.44, 24.18], [0.48, 10.01, 26.12], [3.25, 11.62, 26.96], [0.25, 13.42, 27.86], [2.6, 14.99, 7.38], [1.18, 16.69, 8.16], [2.62, 18.35, 9.08], [0.46, 15.08, 11.26], [3.33, 16.77, 12.11], [0.49, 18.45, 12.96], [2.65, 15.09, 14.99], [1.17, 16.77, 15.84], [2.65, 18.45, 16.69], [0.49, 15.09, 18.72], [3.33, 16.77, 19.57], [0.49, 18.45, 20.43], [2.65, 15.09, 22.46], [1.21, 16.79, 23.35], [2.67, 18.48, 24.19], [0.29, 15.22, 26.25], [3.18, 16.8, 27.1], [0.34, 18.81, 28.94], [0.51, 11.04, 53.01], [2.65, 13.04, 52.7], [2.66, 13.05, 50.74], [0.5, 13.05, 50.19], [2.66, 11.04, 49.89], [0.5, 11.04, 49.34], [0.5, 11.04, 47.37], [2.66, 13.05, 47.17], [0.5, 11.04, 44.64], [2.66, 13.05, 44.44], [2.66, 13.05, 42.46], [0.5, 13.05, 41.89], [2.66, 11.04, 41.63], [0.5, 11.04, 41.06], [0.5, 11.04, 39.09], [2.66, 13.05, 38.88], [0.5, 11.04, 36.36], [2.66, 13.05, 36.15], [2.66, 13.06, 34.19], [0.5, 13.06, 33.64], [2.66, 11.03, 33.4], [0.5, 11.04, 32.82], [0.51, 11.06, 30.88], [2.49, 12.97, 30.46], [0.51, 7.01, 53.01], [2.65, 9.02, 52.7], [2.66, 9.02, 50.74], [0.5, 9.02, 50.19], [2.66, 7.01, 49.89], [0.5, 7.01, 49.34], [0.5, 7.01, 47.37], [2.66, 9.03, 47.17], [0.5, 7.01, 44.64], [2.66, 9.02, 44.44], [2.66, 9.02, 42.46], [0.5, 9.02, 41.89], [2.66, 7.01, 41.63], [0.5, 7.01, 41.06], [0.5, 7.01, 39.09], [2.66, 9.03, 38.88], [0.5, 7.01, 36.36], [2.66, 9.02, 36.15], [2.66, 9.01, 34.18], [0.49, 9.0, 33.62], [2.66, 6.98, 33.36], [0.5, 7.0, 32.77], [0.47, 6.99, 30.82], [2.8, 9.21, 30.41], [0.51, 2.98, 53.01], [2.65, 4.99, 52.7], [2.66, 5.0, 50.74], [0.5, 5.0, 50.19], [2.66, 2.99, 49.89], [0.5, 2.99, 49.34], [0.5, 2.99, 47.37], [2.66, 5.0, 47.17], [0.5, 2.99, 44.64], [2.66, 5.0, 44.44], [2.66, 5.0, 42.46], [0.5, 5.0, 41.89], [2.66, 2.99, 41.63], [0.5, 2.99, 41.06], [0.5, 2.99, 39.09], [2.66, 5.0, 38.88], [0.5, 2.99, 36.36], [2.66, 5.0, 36.15], [2.66, 4.99, 34.17], [0.5, 4.94, 33.62], [2.66, 2.96, 33.36], [0.5, 2.98, 32.79], [0.52, 2.88, 30.81], [2.63, 5.36, 30.19], [0.51, 19.08, 53.01], [2.65, 0.97, 52.7], [2.66, 0.97, 50.74], [0.5, 0.97, 50.19], [2.66, 19.09, 49.89], [0.5, 19.09, 49.34], [0.5, 19.09, 47.37], [2.66, 0.98, 47.17], [0.5, 19.09, 44.64], [2.66, 0.97, 44.44], [2.66, 0.98, 42.46], [0.5, 0.97, 41.89], [2.66, 19.09, 41.63], [0.5, 19.09, 41.06], [0.5, 19.09, 39.09], [2.66, 0.98, 38.88], [0.5, 19.09, 36.36], [2.66, 0.97, 36.15], [2.66, 0.97, 34.18], [0.51, 0.96, 33.64], [2.67, 19.11, 33.31], [0.51, 19.1, 32.76], [0.57, 19.11, 30.76], [2.63, 1.01, 30.16], [0.51, 15.06, 53.01], [2.65, 17.07, 52.7], [2.66, 17.07, 50.74], [0.5, 17.07, 50.19], [2.66, 15.06, 49.89], [0.5, 15.06, 49.34], [0.5, 15.06, 47.37], [2.66, 17.08, 47.17], [0.5, 15.06, 44.64], [2.66, 17.07, 44.44], [2.66, 17.08, 42.46], [0.5, 17.07, 41.89], [2.66, 15.06, 41.63], [0.5, 15.06, 41.06], [0.5, 15.06, 39.09], [2.66, 17.08, 38.88], [0.5, 15.06, 36.36], [2.66, 17.07, 36.15], [2.66, 17.1, 34.18], [0.5, 17.15, 33.63], [2.65, 15.1, 33.4], [0.49, 15.07, 32.83], [0.52, 15.08, 30.89], [2.57, 16.74, 30.36]], "largest_force_eV_per_A": 0.065}, "notes_on_the_results": {"warnings": ["The crystals have begun to react or mix, and the values include that. These atoms have lost at least half of their shortest bonds to their own crystal, and are bonded to the other: 2 Se of Se (from Se to N) and 1 Se of Se (from Se to Ba)."]}, "run_times": ["structure search with the learned potential PET-MAD and D3 (192 atoms): 500 s on 16 vCPUs (AMD EPYC).", "r²SCAN+rVV10 potentials and edges of a bulk crystal in our DFT code, 2 runs (3 to 8 atoms): 6 to 14 s each on 16 vCPUs (AMD EPYC, Intel Xeon).", "HSE06 band edges of a bulk crystal in our DFT code, 2 runs (3 to 8 atoms): 8 to 12 s each on 16 vCPUs (AMD EPYC, Intel Xeon).", "r²SCAN+rVV10 relaxation of a slab in our DFT code, 5 runs (72 to 192 atoms): 68 to 4,051 s each on 16 vCPUs (AMD EPYC).", "r²SCAN+rVV10 single point of a slab in our DFT code (192 atoms): 922 s on 60 vCPUs (AMD EPYC).", "r²SCAN+rVV10 single point of a slab in our DFT code, 2 runs (72 to 120 atoms): 84 to 156 s each on 16 vCPUs (AMD EPYC)."]}